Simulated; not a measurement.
{"material": "amorphous Ge₃₂Si₁₄As₁₁Se₄₃", "family": "chalcogenide glasses", "design": {"Ge": 32, "As": 11, "Sb": 0, "Si": 14, "Ga": 0, "chalcogens": {"Se": 100}}, "nominal_atomic_percent": {"Ge": 32, "Si": 14, "As": 11, "Se": 43.0}, "method": "One small cell of this glass, which a learned potential quenched from the melt. r²SCAN-D3 in the DFT code relaxed the atoms without spin, in a cell whose volume the potential had set, and HSE06 was run on the result. A gap lies between a cell's highest filled and lowest empty levels at Γ. The gap without tail states leaves about four orbitals per hundred atoms out of each band. The formation energy is from the elements' crystals, with no correction. The quench is many orders of magnitude faster than any real melt's, and the glass has no hydrogen or pores, so a deposited film may be denser or lighter. This composition may crystallise or unmix when it is really melted. In tests r²SCAN-D3 lowered the potential's resting cells by 20 to 75 meV/atom, so the potential's structures are approximate.", "check_against_measurements": "None of these values has been checked against measurements.", "atoms_in_the_cell": {"As": 10, "Ge": 26, "Se": 35, "Si": 11}, "shows_crystalline_order": false, "formation_energy_ev_per_atom": -0.119, "r2scan_gap_ev": 0.705, "r2scan_gap_without_tail_states_ev": 1.556, "hse06_gap_ev": 1.037, "hse06_gap_without_tail_states_ev": 1.967, "relaxation": {"converged": true, "steps": 18, "energy_change_ev": -2.948, "largest_force_left_ev_per_angstrom": 0.032}, "structure_from_the_learned_potential": {"cubic_cell_side_angstrom": 13.107, "positions_angstrom": {"As": [[3.636, 4.431, 4.923], [1.125, 4.821, 0.227], [5.897, 1.8, 8.75], [5.482, 7.661, 12.558], [6.333, 9.674, 11.334], [3.131, 8.338, 9.185], [2.458, 10.805, 5.994], [6.054, 10.032, 7.705], [1.668, 3.366, 3.883], [6.835, 4.185, 12.619]], "Ge": [[4.639, 4.88, 2.661], [12.665, 2.774, 6.525], [7.205, 0.525, 10.401], [8.341, 11.533, 9.429], [6.945, 9.131, 2.956], [1.386, 9.528, 7.887], [9.484, 9.883, 6.194], [10.063, 3.125, 4.135], [8.083, 0.772, 5.293], [12.545, 8.047, 7.2], [8.391, 5.348, 1.123], [11.526, 5.454, 2.442], [3.524, 8.768, 5.085], [9.378, 11.854, 4.312], [0.29, 5.394, 4.215], [3.262, 6.975, 2.348], [4.672, 8.005, 7.226], [5.128, 0.039, 11.753], [8.262, 2.599, 11.321], [3.577, 1.496, 0.235], [1.944, 12.747, 0.916], [12.62, 5.48, 6.619], [4.137, 0.58, 3.781], [6.11, 6.092, 7.959], [7.302, 5.34, 3.654], [2.765, 3.545, 1.617]], "Se": [[10.259, 2.154, 6.26], [2.018, 7.078, 0.299], [4.795, 5.018, 9.664], [3.541, 12.17, 9.976], [1.669, 7.428, 4.155], [12.665, 2.284, 9.151], [10.464, 2.358, 12.238], [12.322, 9.484, 2.025], [11.727, 2.967, 2.493], [5.747, 11.223, 13.063], [4.347, 9.127, 2.766], [7.559, 7.691, 0.735], [9.0, 3.57, 9.244], [1.597, 5.279, 7.939], [12.641, 8.751, 11.603], [1.998, 12.704, 3.33], [5.782, 12.06, 4.604], [11.731, 9.249, 5.341], [2.316, 10.494, 0.125], [9.141, 11.543, 1.865], [12.489, 12.572, 0.226], [10.063, 11.266, 11.125], [7.031, 7.503, 4.761], [2.699, 1.498, 7.13], [7.746, 6.94, 9.575], [10.622, 8.475, 8.66], [8.091, 2.149, 3.264], [11.937, 5.494, 10.578], [9.909, 5.498, 4.435], [5.343, 1.295, 1.875], [11.67, 12.629, 4.02], [7.162, 4.457, 6.337], [0.142, 11.279, 9.026], [2.194, 3.996, 11.305], [9.733, 12.007, 7.507]], "Si": [[4.653, 10.106, 9.647], [10.984, 3.441, 10.314], [0.588, 4.314, 9.739], [4.253, 2.237, 5.548], [4.339, 0.222, 8.08], [11.615, 10.033, 10.005], [0.076, 10.302, 0.093], [4.663, 11.561, 6.582], [6.409, 2.258, 6.512], [6.34, 5.961, 11.078], [11.399, 11.562, 2.047]]}}, "structure_relaxed_by_dft": {"cubic_cell_side_angstrom": 13.107, "positions_angstrom": {"As": [[3.677, 4.296, 5.128], [1.005, 4.783, 0.363], [5.768, 1.611, 8.835], [5.46, 7.622, 12.621], [6.387, 9.48, 11.261], [3.028, 8.115, 9.225], [2.379, 10.598, 5.893], [6.048, 9.739, 7.626], [1.534, 3.375, 4.266], [6.733, 4.127, 12.629]], "Ge": [[4.307, 4.453, 2.715], [12.533, 3.05, 6.678], [7.282, 0.384, 10.316], [8.502, 11.463, 9.371], [6.996, 8.687, 3.086], [1.396, 9.42, 7.875], [9.426, 10.283, 5.961], [9.869, 3.849, 4.037], [8.47, 0.845, 5.73], [12.36, 8.193, 7.167], [8.483, 5.373, 0.895], [11.771, 5.899, 2.404], [3.471, 8.546, 5.117], [9.559, 12.195, 4.151], [0.275, 5.478, 4.348], [3.387, 6.789, 2.285], [4.581, 7.762, 7.235], [5.318, 12.975, 11.736], [8.096, 2.542, 11.288], [3.928, 1.641, 0.074], [2.396, 12.737, 0.846], [12.512, 5.66, 6.696], [4.307, 0.46, 3.74], [5.881, 5.767, 8.042], [6.766, 5.002, 2.68], [2.329, 3.172, 1.858]], "Se": [[10.043, 2.755, 6.169], [2.101, 6.929, 0.272], [4.56, 4.88, 9.794], [3.66, 11.951, 10.011], [1.674, 7.461, 3.936], [12.508, 2.316, 9.26], [10.255, 2.394, 12.377], [12.608, 9.85, 2.189], [11.585, 3.368, 2.535], [5.902, 11.043, 13.021], [4.384, 9.035, 2.856], [7.594, 7.775, 0.684], [8.938, 3.513, 9.248], [1.498, 5.214, 8.025], [12.529, 8.896, 11.781], [2.207, 12.589, 3.239], [5.758, 11.847, 4.682], [11.799, 9.723, 5.445], [2.576, 10.426, 13.092], [9.443, 11.969, 1.695], [12.937, 12.7, 0.19], [10.41, 11.825, 10.887], [6.633, 6.691, 4.402], [2.695, 1.217, 6.993], [7.478, 6.842, 9.505], [10.653, 8.638, 8.833], [7.782, 2.894, 3.398], [11.811, 5.469, 10.673], [10.072, 6.156, 4.312], [5.551, 0.934, 1.8], [11.85, 13.077, 4.027], [6.999, 4.324, 6.499], [0.328, 11.282, 8.952], [1.949, 3.707, 11.505], [9.689, 12.474, 7.33]], "Si": [[4.67, 9.826, 9.582], [10.816, 3.417, 10.446], [0.491, 4.333, 9.855], [4.335, 2.072, 5.543], [4.33, 13.074, 8.046], [11.762, 10.206, 10.066], [0.34, 10.362, 0.139], [4.594, 11.267, 6.587], [6.462, 2.067, 6.652], [6.175, 5.83, 11.119], [11.678, 11.943, 2.092]]}}, "run_times": ["a learned potential's quench at 0.5 K/ps in LAMMPS, 4 melts to a run, 4 runs (400 atoms): 4,654 to 4,736 s each on 4 vCPUs (Intel Xeon).", "a learned potential's quench of 6 small cells in LAMMPS (78 atoms): 239 s on 4 vCPUs (AMD EPYC).", "r²SCAN-D3 relaxation, 6 runs (77 to 82 atoms): 82 to 330 s each on 16 vCPUs (AMD EPYC, Intel Xeon).", "r²SCAN-D3 single point, 6 runs (77 to 82 atoms): 9 to 20 s each on 16 vCPUs (AMD EPYC, Intel Xeon).", "HSE06 single point, 6 runs (77 to 82 atoms): 37 to 69 s each on 16 vCPUs (Intel Xeon)."]}